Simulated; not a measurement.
{"material": "Pm-3m SrTiO₃(100) on P6₃/mmc WS₂(0001)", "family": "junctions of semiconductors and insulators", "design": {"substrate": "WS2", "film": "SrTiO3", "fit": 1}, "method": "One abrupt interface between two stoichiometric slabs in vacuum, at 0 K, with the film strained to the substrate. Indices are on the axes of each space group's standard setting. Each crystal was relaxed beforehand in r²SCAN+rVV10 in VASP. The learned potential PET-MAD ranked its faces and endings, and with D3 chose the arrangement, and but for magnetic metals and some other magnets set the film's thinning and inner displacements and each slab's far face, which DFT holds as they are. r²SCAN+rVV10 in our DFT code (PAW, 480 eV, dipole correction) relaxed up to 6 Å on each side of the interface, and the same atoms of each slab alone, for up to three pairs of endings. The values are those of the pair with the highest work of separation less the cost of its two cuts, which is the potential's less what the bare slabs gain in DFT. Band edges are those of the unstrained bulk crystals in HSE06, plus any spin–orbit shift from r²SCAN in VASP, lined up by the atoms' potentials in each slab's middle, and followed to the interface along any field there.", "check_against_measurements": {"summary": "The valence offsets were compared with published measurements on 103 pairs, whatever face was measured, and the conduction offsets on 40, many of them derived from measured gaps. They were 0.91 and 0.93 eV off (root mean square). Half of the valence offsets were within 0.38 eV, but 19 missed by over 1 eV, and the worst by 3.9 eV. Sorted afterwards, those with a face that is said to be made neutral by a partly filled plane, or with a warning of a field, did no better than predicting no change, and those with a gap of over 6 eV were about 1.2 eV off. The work and the dipole are unchecked. About a fifth of the library was added after this comparison: most of its magnets, ordered alloys and semimetals, every crystal of over 24 atoms, and those with Pr, Nd or a noble gas.", "properties": {"valence offset": {"bar": "missed, with a mean error in a change of 0.92 eV, against a bar of 0.35 and 1.76 for predicting no change", "least_change_taken_as_resolved": "0.95 eV"}, "conduction offset": {"bar": "missed, with a mean error in a change of 0.70 eV, against a bar of 0.35 and 1.42 for predicting no change", "least_change_taken_as_resolved": "0.95 eV"}}}, "warnings": ["Nothing tests how far the two crystals would react in time, or whether this interface could be grown. Other faces, endings or oxygen contents can give very different values."], "caution": "Some of these results are doubtful; see the notes after them.", "substrate": {"formula": "WS2", "space_group": "P6_3/mmc", "lattice_lengths_A": [3.167, 3.167, 12.419], "face": "(0001)", "cells_in_the_ending": 1, "outer_planes_before_relaxing": "S, W at 1.6 Å", "on_the_relaxed_bare_face": "each element's outermost atom lies at a depth of 0.0 Å for S and 1.6 Å for W", "hse06_gap_eV": 1.5, "r2scan_rvv10_gap_without_spin_orbit_coupling_eV": 1.11, "spin_orbit_coupling_included": true, "bare_ionisation_energy_eV": 5.46, "bare_electron_affinity_eV": 3.95}, "film": {"formula": "SrTiO3", "space_group": "Pm-3m", "lattice_lengths_A": [3.902, 3.902, 3.902], "face": "(100)", "cells_in_the_ending": 1, "outer_planes_before_relaxing": "TiO₂, SrO at 2.0 Å", "on_the_relaxed_bare_face": "each element's outermost atom lies at a depth of 0.0 Å for O, 0.1 Å for Ti and 1.9 Å for Sr", "note": "The lattice lengths are the unstrained crystal's, and the bare levels the strained film's.", "hse06_gap_eV": 3.34, "r2scan_rvv10_gap_without_spin_orbit_coupling_eV": 2.27, "spin_orbit_coupling_included": true, "bare_ionisation_energy_eV": 7.15, "bare_electron_affinity_eV": 3.81}, "fit": "3 cells of SrTiO₃(100) on 5 of WS₂(0001), with [011] along [1-100], in 43.4 Å² and 135 atoms; the film is strained by −0.6% and −4.3% in the plane and +1.8% along its normal", "values": {"valence_offset_eV": -1.45, "conduction_offset_eV": 0.38, "work_of_separation_J_per_m2": 0.47, "shortest_distance_across_A": 2.83, "interface_dipole_eV": 0.24, "alignment": "straddling (type I), with the lower conduction edge in WS₂ and the higher valence edge in WS₂"}, "standard_errors": {"work_of_separation_J_per_m2": 0.01, "valence_offset_eV": 0.84, "conduction_offset_eV": 0.84, "interface_dipole_eV": 0.48, "shortest_distance_across_A": 0.19}, "definitions": {"valence_offset_eV": "The film's valence edge less the substrate's.", "conduction_offset_eV": "The film's conduction edge less the substrate's.", "work_of_separation_J_per_m2": "The energy to part the interface into two relaxed slabs, with the film still strained.", "shortest_distance_across_A": "The shortest distance between an atom of the substrate and one of the film.", "interface_dipole_eV": "How far joining raises the film's levels against the substrate's, from where a common vacuum level puts them.", "standard_errors": "Rough allowances for tied endings, a field in a slab, charge in r²SCAN's bands or a semimetal's gap on the k-mesh. They aren't statistical, and leave out the method's own error."}, "search": ["the learned potential PET-MAD, with D3's dispersion, relaxed 32 placings of 2 pairs of endings, and has a work of separation of 0.67 J/m² for this one", "WS₂ ends, before relaxing and in one cell of its face, in S, W at 1.6 Å", "SrTiO₃ ends, before relaxing and in one cell of its face, in TiO₂, SrO at 2.0 Å"], "other_endings": ["in the same DFT with SrTiO₃ ending in SrO, TiO₂ at 2.0 Å, which ranks 0.01 J/m² behind: valence offset +0.23 eV, conduction offset +2.07 eV, dipole −0.73 eV and work of separation 0.45 J/m², with a bare ionisation energy of 4.49 eV for SrTiO₃ and O–S nearest across (its joined cell's furthest atom, of Sr, moved 0.18 Å; less sure, for a field in a slab, next to no gap in the joined cell and states deep in a bare slab's gap)", "another pair of endings ties with the first, in this ranking or in the potential's alone, so its values could have come first"], "bonding": "shortest distance across 2.83 Å (Ti–S, the film's atom first); contacts within 1.17 times their covalent radii and 0.7 Å of both atoms' shortest: Ti–S 6.9 per nm² at 2.83–3.05 Å", "structure": {"cell_A": [[0.0, 5.486, 0.0], [-7.919, -2.743, 0.0], [0.0, 0.0, 56.0]], "symbols": "S W S S W S S W S S W S S W S S W S S W S S W S S W S S W S S W S S W S S W S S W S S W S S W S S W S S W S S W S S W S Sr O Ti O O Sr O Ti O O Sr O Ti O O Sr O Ti O O Sr O Ti O O Sr O Ti O O Sr O Ti O O Sr O Ti O O Sr O Ti O O Sr O Ti O O Sr O Ti O O Sr O Ti O O Sr O Ti O O Sr O Ti O O Sr O Ti O O", "substrate_atoms": 60, "positions_from_the_learned_potential_A": [[-4.75, 0.91, 6.89], [-6.34, 1.83, 8.45], [-4.75, 0.91, 10.01], [-6.33, 1.83, 13.06], [-4.75, 0.91, 14.63], [-6.33, 1.83, 16.19], [-4.75, 0.91, 19.27], [-6.33, 1.83, 20.84], [-4.75, 0.91, 22.4], [-6.33, 0.0, 25.39], [-4.76, -0.91, 26.97], [-6.33, 0.01, 28.51], [-1.58, 0.91, 6.89], [-3.17, 1.83, 8.45], [-1.58, 0.91, 10.01], [-3.17, 1.83, 13.06], [-1.58, 0.91, 14.63], [-3.17, 1.83, 16.19], [-1.58, 0.91, 19.27], [-3.17, 1.83, 20.84], [-1.58, 0.91, 22.4], [-3.16, 0.01, 25.43], [-1.58, 4.58, 26.97], [-3.17, -0.0, 28.53], [-3.17, 3.66, 6.89], [-4.75, -0.92, 8.45], [-3.17, 3.66, 10.01], [-4.75, -0.91, 13.06], [-3.17, 3.66, 14.63], [-4.75, -0.91, 16.19], [-3.17, 3.66, 19.27], [-4.75, -0.91, 20.84], [-3.17, 3.66, 22.4], [-4.74, 2.75, 25.42], [-3.16, 1.83, 26.99], [-4.78, 2.75, 28.52], [-6.33, -1.83, 6.89], [-0.0, 1.83, 8.45], [-6.33, -1.83, 10.01], [-0.0, 1.83, 13.06], [-6.33, -1.83, 14.63], [-0.0, 1.83, 16.19], [-6.33, -1.83, 19.27], [-0.0, 1.83, 20.84], [-6.33, -1.83, 22.4], [-0.0, 0.0, 25.39], [-6.34, 1.83, 26.95], [-7.92, -2.73, 28.52], [-7.92, 0.91, 6.89], [-1.58, 4.57, 8.45], [-7.92, 0.91, 10.01], [-1.58, 4.57, 13.06], [-0.0, 3.66, 14.63], [-1.58, 4.57, 16.19], [-0.0, 3.66, 19.27], [-1.58, 4.57, 20.84], [-0.0, 3.66, 22.4], [-1.59, 2.75, 25.42], [-7.91, -0.91, 26.95], [-1.55, 2.75, 28.52], [-3.2, 2.74, 48.94], [-3.2, -0.02, 49.11], [-3.2, -0.01, 47.17], [-1.88, 4.1, 47.13], [-4.52, -1.39, 47.13], [-3.2, 2.73, 45.11], [-3.2, -0.02, 45.14], [-3.2, -0.01, 43.17], [-1.88, 4.1, 43.17], [-4.52, -1.38, 43.17], [-3.2, 2.73, 41.19], [-3.2, -0.01, 41.19], [-3.2, -0.01, 39.2], [-1.88, 4.1, 39.2], [-4.52, -1.38, 39.2], [-3.2, 2.73, 37.21], [-3.2, -0.01, 37.21], [-3.2, -0.0, 35.24], [-1.88, 4.09, 35.24], [-4.52, -1.4, 35.24], [-3.2, 2.74, 33.19], [-3.19, -0.01, 33.28], [-3.2, 0.0, 31.38], [-1.88, 4.09, 31.35], [-4.51, -1.4, 31.35], [-0.56, -0.01, 48.94], [-0.56, 2.73, 49.11], [-0.56, 2.73, 47.17], [-7.16, -1.39, 47.13], [-1.88, 1.36, 47.13], [-0.56, -0.01, 45.11], [-0.56, 2.73, 45.14], [-0.56, 2.73, 43.17], [-7.16, -1.38, 43.17], [-1.88, 1.36, 43.17], [-0.56, -0.01, 41.19], [-0.56, 2.73, 41.19], [-0.56, 2.73, 39.2], [-7.16, -1.38, 39.2], [-1.88, 1.36, 39.2], [-0.56, -0.01, 37.21], [-0.56, 2.73, 37.21], [-0.56, 2.74, 35.26], [-7.16, -1.39, 35.25], [-1.87, 1.35, 35.25], [-0.56, -0.0, 33.18], [-0.55, 2.72, 33.27], [-0.57, 2.75, 31.38], [-7.15, -1.4, 31.29], [-1.87, 1.34, 31.33], [-5.84, -0.01, 48.94], [-5.84, 2.73, 49.11], [-5.84, 2.73, 47.17], [-4.52, 1.35, 47.13], [-7.16, 1.36, 47.13], [-5.84, -0.01, 45.11], [-5.84, 2.73, 45.14], [-5.84, 2.73, 43.17], [-4.52, 1.36, 43.17], [-7.16, 1.36, 43.17], [-5.84, -0.01, 41.19], [-5.84, 2.73, 41.19], [-5.84, 2.73, 39.2], [-4.52, 1.36, 39.2], [-7.16, 1.36, 39.2], [-5.84, -0.01, 37.21], [-5.84, 2.73, 37.21], [-5.84, 2.74, 35.26], [-4.52, 1.35, 35.25], [-7.15, 1.35, 35.25], [-5.84, -0.0, 33.18], [-5.85, 2.72, 33.27], [-5.84, 2.75, 31.39], [-4.52, 1.34, 31.34], [-7.16, 1.34, 31.29]], "relaxed_positions_A": [[-4.75, 0.91, 6.89], [-6.34, 1.83, 8.45], [-4.75, 0.91, 10.01], [-6.33, 1.83, 13.06], [-4.75, 0.91, 14.63], [-6.33, 1.83, 16.19], [-4.75, 0.91, 19.27], [-6.33, 1.83, 20.84], [-4.75, 0.91, 22.4], [-6.33, -0.02, 25.49], [-4.76, -0.93, 27.07], [-6.34, -0.01, 28.62], [-1.58, 0.91, 6.89], [-3.17, 1.83, 8.45], [-1.58, 0.91, 10.01], [-3.17, 1.83, 13.06], [-1.58, 0.91, 14.63], [-3.17, 1.83, 16.19], [-1.58, 0.91, 19.27], [-3.17, 1.83, 20.84], [-1.58, 0.91, 22.4], [-3.17, -0.01, 25.52], [-1.58, 4.56, 27.07], [-3.17, -0.02, 28.64], [-3.17, 3.66, 6.89], [-4.75, -0.92, 8.45], [-3.17, 3.66, 10.01], [-4.75, -0.91, 13.06], [-3.17, 3.66, 14.63], [-4.75, -0.91, 16.19], [-3.17, 3.66, 19.27], [-4.75, -0.91, 20.84], [-3.17, 3.66, 22.4], [-4.75, 2.73, 25.51], [-3.17, 1.82, 27.09], [-4.78, 2.73, 28.63], [-6.33, -1.83, 6.89], [-0.0, 1.83, 8.45], [-6.33, -1.83, 10.01], [0.0, 1.83, 13.06], [-6.33, -1.83, 14.63], [0.0, 1.83, 16.19], [-6.33, -1.83, 19.27], [0.0, 1.83, 20.84], [-6.33, -1.83, 22.4], [-0.01, -0.02, 25.49], [-6.34, 1.81, 27.05], [-7.92, -2.75, 28.62], [-7.92, 0.91, 6.89], [-1.58, 4.57, 8.45], [-7.92, 0.91, 10.01], [-1.58, 4.57, 13.06], [0.0, 3.66, 14.63], [-1.58, 4.57, 16.19], [0.0, 3.66, 19.27], [-1.58, 4.57, 20.84], [0.0, 3.66, 22.4], [-1.59, 2.73, 25.51], [-7.91, -0.93, 27.05], [-1.56, 2.73, 28.63], [-3.2, 2.74, 49.04], [-3.2, -0.01, 49.21], [-3.2, -0.01, 47.27], [-1.88, 4.1, 47.23], [-4.52, -1.38, 47.23], [-3.2, 2.74, 45.2], [-3.2, -0.01, 45.24], [-3.2, -0.01, 43.27], [-1.88, 4.11, 43.27], [-4.52, -1.38, 43.27], [-3.2, 2.73, 41.28], [-3.2, -0.01, 41.28], [-3.2, -0.01, 39.3], [-1.88, 4.11, 39.3], [-4.52, -1.38, 39.3], [-3.2, 2.73, 37.31], [-3.2, -0.01, 37.31], [-3.2, -0.01, 35.34], [-1.88, 4.1, 35.33], [-4.52, -1.38, 35.33], [-3.2, 2.74, 33.27], [-3.2, -0.0, 33.36], [-3.2, 0.0, 31.47], [-1.88, 4.11, 31.42], [-4.52, -1.38, 31.42], [-0.56, -0.0, 49.04], [-0.56, 2.73, 49.21], [-0.56, 2.74, 47.27], [-7.16, -1.38, 47.23], [-1.88, 1.36, 47.23], [-0.56, -0.01, 45.2], [-0.56, 2.73, 45.24], [-0.56, 2.73, 43.27], [-7.16, -1.38, 43.27], [-1.88, 1.36, 43.27], [-0.56, -0.01, 41.28], [-0.56, 2.73, 41.28], [-0.56, 2.73, 39.3], [-7.16, -1.38, 39.3], [-1.88, 1.36, 39.3], [-0.56, -0.01, 37.31], [-0.56, 2.73, 37.31], [-0.56, 2.73, 35.35], [-7.16, -1.38, 35.34], [-1.88, 1.36, 35.34], [-0.56, -0.0, 33.27], [-0.55, 2.73, 33.35], [-0.56, 2.75, 31.48], [-7.16, -1.38, 31.37], [-1.88, 1.36, 31.42], [-5.84, -0.0, 49.04], [-5.84, 2.73, 49.21], [-5.84, 2.74, 47.27], [-4.52, 1.36, 47.23], [-7.16, 1.36, 47.23], [-5.84, -0.01, 45.2], [-5.84, 2.73, 45.24], [-5.84, 2.73, 43.27], [-4.52, 1.36, 43.27], [-7.16, 1.36, 43.27], [-5.84, -0.01, 41.28], [-5.84, 2.73, 41.28], [-5.84, 2.73, 39.3], [-4.52, 1.36, 39.3], [-7.16, 1.36, 39.3], [-5.84, -0.01, 37.31], [-5.84, 2.73, 37.31], [-5.84, 2.73, 35.36], [-4.52, 1.36, 35.34], [-7.16, 1.36, 35.34], [-5.83, -0.0, 33.27], [-5.85, 2.73, 33.35], [-5.83, 2.75, 31.48], [-4.52, 1.35, 31.41], [-7.16, 1.36, 31.38]], "largest_force_eV_per_A": 0.018}, "notes_on_the_results": {"warnings": ["The slab of SrTiO₃ carries a field, by which its levels are put 0.14 eV higher at the interface than in its middle. The values are less sure for that.", "In the slab of SrTiO₃, the elements' potentials have shifted from the bulk's by amounts that differ by 0.30 eV, and their mean places its edges.", "The joined cell has rearranged, moving an atom of S in WS₂ by 1.9 Å, and another search could end elsewhere."]}, "run_times": ["structure search with the learned potential PET-MAD and D3 (135 atoms): 300 s on 16 vCPUs (AMD EPYC).", "r²SCAN+rVV10 potentials and edges of a bulk crystal in our DFT code, 2 runs (5 to 6 atoms): 4 to 7 s each on 16 vCPUs (AMD EPYC).", "HSE06 band edges of a bulk crystal in our DFT code, 2 runs (5 to 6 atoms): 5 to 10 s each on 16 vCPUs (AMD EPYC, Intel Xeon).", "r²SCAN+rVV10 relaxation of a slab in our DFT code, 5 runs (60 to 135 atoms): 42 to 623 s each on 16 vCPUs (AMD EPYC, Intel Xeon).", "r²SCAN+rVV10 single point of a slab in our DFT code, 5 runs (60 to 135 atoms): 41 to 332 s each on 16 vCPUs (AMD EPYC)."]}